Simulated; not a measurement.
{"formula": "Ba3Pt2Sn7", "space_group": "Cmmm", "property": "plasma frequency and Fermi velocity", "method": {"name": "r²SCAN", "program": "The DFT code and BoltzTraP2 26.3.1", "known_error": "In our tests on 28 metals, its plasma frequencies missed the measured ones by 13% in the median and were mostly too high, most of all in the magnets Fe and FeSn, at 1.7 and 2.6 times the measured."}, "notes": ["BoltzTraP2 interpolated the bands from 1943 irreducible k-points. The sums over the Fermi surface are at 300 K, without spin–orbit coupling. The plasma frequency is Drude's, unscreened. All electrons are taken to have one mean free path λ, which isn't calculated. Correlations that make electrons heavier are left out."], "structure": {"cell": {"a": 4.818, "b": 29.121, "c": 4.918}, "sites": [["Ba", "2a", 0, 0, 0], ["Ba", "4j", 0, 0.3187, 0.5], ["Pt", "4i", 0, 0.129, 0], ["Sn", "2c", 0.5, 0, 0.5], ["Sn", "4i", 0, 0.2206, 0], ["Sn", "4i", 0, 0.4135, 0], ["Sn", "4j", 0, 0.0863, 0.5]], "relaxed_in": "r²SCAN", "starting_structure": "a guess, made by putting other elements into a known structure and scaling its cell"}, "values": {"plasma_frequency_eV": 3.69, "rms_fermi_velocity_1e5_m_per_s": 5.22, "resistivity_times_mean_free_path_1e-16_ohm_m2": 20.2, "lowest_plasma_frequency_eV": 2.6, "highest_plasma_frequency_eV": 4.17, "resistivity_times_mean_free_path_along_best_axis_1e-16_ohm_m2": 16.2, "resistivity_times_mean_free_path_along_worst_axis_1e-16_ohm_m2": 37.1}, "ground_state": {"method": "r²SCAN", "program": "dft", "energy_above_hull_meV_per_atom": 87, "magnetic_order": "none"}, "notes_on_the_results": {"notes": ["The plasma frequency is 4.17 eV along c, 4.09 along a and 2.60 along b, with a root mean square of 3.69. On their own k-mesh, these sums have 0.55 states per eV and atom at the Fermi level.", "The resistivity times λ is 16.2 × 10⁻¹⁶ Ω m² along c, 16.7 along a and 37.1 along b, with a harmonic mean of 20.2."]}, "run_times": {"this_property": ["r²SCAN single point with band energies, 10 runs (12 atoms, 160 k-points): from 13 s (bands at 51 k-points) to 77 s (bands at 972 k-points) on 16 vCPUs, summing to 6.0 min.", "BoltzTraP2, band interpolation and Boltzmann transport, 5 runs (12 atoms, 6 bands): from 2 s (51 irreducible k-points) to 17 s (1,943 irreducible k-points) on 4 vCPUs (AMD EPYC), summing to 31 s.", "Together these used 98 vCPU-minutes."]}}